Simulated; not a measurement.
{"material": "P6₃/mmc Ru(10-11) on P2/c YTaO₄(001)", "family": "metals on semiconductors and insulators", "design": {"substrate": "YTaO4", "film": "Ru", "fit": 1}, "method": "One abrupt interface between two stoichiometric slabs in vacuum, at 0 K, with the film strained to the substrate. Indices are on the axes of each space group's standard setting. Each crystal was relaxed beforehand in r²SCAN+rVV10 in VASP. The learned potential PET-MAD ranked its faces and endings, and with D3 chose the arrangement, and but for magnetic metals and some other magnets set the film's thinning and inner displacements and each slab's far face, which DFT holds as they are. r²SCAN+rVV10 in our DFT code (PAW, 480 eV, dipole correction) relaxed up to 6 Å on each side of the interface, and the same atoms of each slab alone, for up to three pairs of endings. The values are those of the pair with the highest work of separation less the cost of its two cuts, which is the potential's less what the bare slabs gain in DFT. Band edges are those of the unstrained bulk crystals in HSE06, plus any spin–orbit shift from r²SCAN in VASP, lined up by the atoms' potentials in each slab's middle, and followed to the interface along any field there.", "check_against_measurements": {"summary": "The barriers were compared with published measurements on 249 pairs, whatever face was measured and with a pair's two barriers related by its measured gap, and were 0.45 eV off for electrons and 0.53 for holes (root mean square), with the largest misses on wide gaps. Their differences between two substrates under one metal beat predicting none, though for electrons only narrowly without the gaps of over 5 eV, but those between two metals on one substrate didn't: they were 0.44 eV off against 0.38, though 70% of those measured at 0.2 eV or more had the right sign. The works were compared with those of 62 pairs, mostly from liquid drops on ceramics or glass and then raised by 28% (the median by which the solid metals' calculated surface energies exceed their liquids' measured surface tensions), and were 0.76 J/m² too high on average, most of all on nitrides, SiC and diamond, and their differences were worse than predicting none (1.04 against 0.54 J/m²). The dipole is unchecked. Where two metals' barriers were calculated to differ by 0.65 eV or more, the measured difference was typically a third of that, so a ranking of metals is the calculation's, and may not hold in real contacts. The 25 electron barriers that were calculated at 0.6 eV or less, with 1.5 eV or more for holes, were 0.5 eV too low on average. About a fifth of the library was added after this comparison: most of its magnets, ordered alloys and semimetals, every crystal of over 24 atoms, and those with Pr, Nd or a noble gas. Eleven electron barriers with those metals, seven of them Cr's, were then 0.77 eV off, or 0.43 without Cr on BN, which was 2.2 eV too low. Three more were stopped unfinished.", "properties": {"electron barrier": {"bar": "missed, with an error in a change of substrate of 0.63 eV, against a bar of 0.40 and 1.31 for predicting no change", "least_change_taken_as_resolved": "0.65 eV"}, "hole barrier": {"bar": "missed, with an error in a change of substrate of 0.80 eV, against a bar of 0.40 and 1.71 for predicting no change", "least_change_taken_as_resolved": "0.8 eV"}}, "failed": {"a barrier's change between two metals on one substrate": "an error of 0.44 eV, against a bar of 0.40 and 0.38 for predicting no change", "work of separation": "an error in a change of 1.04 J/m², against a bar of 0.45 and 0.54 for predicting no change"}}, "known_limit": "Against measurements of liquid metals on crystals with a gap, this method's works of separation did worse than predicting no change. They are those of ideal, clean faces, and can be many times the measured ones, above all on diamond, SiC and nitrides.", "warnings": ["Nothing tests how far the two crystals would react in time, or whether this interface could be grown. Other faces, endings or oxygen contents can give very different values."], "caution": "Some of these results are doubtful; see the notes after them.", "substrate": {"formula": "YTaO4", "space_group": "P2/c", "lattice_lengths_A": [5.108, 5.432, 5.293], "face": "(001)", "cells_in_the_ending": 1, "outer_planes_before_relaxing": "O, O at 0.5 Å, YTa at 1.3 Å, O at 2.1 Å (the cut goes through a plane of O₂, and leaves it partly filled, with O)", "on_the_relaxed_bare_face": "each element's outermost atom lies at a depth of 0.0 Å for O, 1.1 Å for Ta and 1.1 Å for Y", "hse06_gap_eV": 5.63, "r2scan_rvv10_gap_without_spin_orbit_coupling_eV": 4.56, "spin_orbit_coupling_included": true, "bare_ionisation_energy_eV": 8.63, "bare_electron_affinity_eV": 3.0}, "film": {"formula": "Ru", "space_group": "P6_3/mmc", "lattice_lengths_A": [2.699, 2.699, 4.267], "face": "(10-11)", "cells_in_the_ending": 1, "outer_planes_before_relaxing": "Ru, Ru at 0.3 Å, Ru at 2.1 Å, Ru at 2.4 Å", "note": "The lattice lengths are the unstrained crystal's, and the bare levels the strained film's.", "bare_work_function_eV": 5.02}, "fit": "4 cells of Ru(10-11) on 2 of YTaO₄(001), with [1-210] along [010], in 55.5 Å² and 132 atoms; the film is strained by +5.0% and +0.6% in the plane and −1.9% along its normal", "values": {"electron_barrier_eV": 1.76, "hole_barrier_eV": 3.87, "work_of_separation_J_per_m2": 1.61, "shortest_distance_across_A": 2.02, "interface_dipole_eV": 0.26}, "standard_errors": {}, "definitions": {"electron_barrier_eV": "The substrate's conduction edge less the Fermi level.", "hole_barrier_eV": "The Fermi level less the substrate's valence edge.", "work_of_separation_J_per_m2": "The energy to part the interface into two relaxed slabs, with the film still strained.", "shortest_distance_across_A": "The shortest distance between an atom of the substrate and one of the film.", "interface_dipole_eV": "How far joining raises the film's levels against the substrate's, from where a common vacuum level puts them."}, "search": ["the learned potential PET-MAD, with D3's dispersion, relaxed 32 placings, and has a work of separation of 1.71 J/m² for this one", "YTaO₄ ends, before relaxing and in one cell of its face, in O, O at 0.5 Å, YTa at 1.3 Å, O at 2.1 Å (the cut goes through a plane of O₂, and leaves it partly filled, with O)", "Ru ends, before relaxing and in one cell of its face, in Ru, Ru at 0.3 Å, Ru at 2.1 Å, Ru at 2.4 Å"], "other_endings": [], "bonding": "shortest distance across 2.02 Å (Ru–O, the film's atom first); contacts within 1.17 times their covalent radii and 0.7 Å of both atoms' shortest: Ru–O 10.8 per nm² at 2.02–2.23 Å, Ru–Ta 1.8 per nm² at 2.76 Å, Ru–Y 3.6 per nm² at 3.15–3.74 Å", "structure": {"cell_A": [[0.0, 5.432, 0.0], [-10.216, 0.0, 0.0], [0.0, 0.0, 43.2]], "symbols": "O O Y Ta O O O O Y Ta O O O O Y Ta O O O O Y Ta O O O O Y Ta O O O O Y Ta O O O O Y Ta O O O O Y Ta O O O O Y Ta O O O O Y Ta O O O O Y Ta O O O O Y Ta O O O O Y Ta O O O O Y Ta O O Ru Ru Ru Ru Ru Ru Ru Ru Ru Ru Ru Ru Ru Ru Ru Ru Ru Ru Ru Ru Ru Ru Ru Ru Ru Ru Ru Ru Ru Ru Ru Ru Ru Ru Ru Ru Ru Ru Ru Ru Ru Ru Ru Ru Ru Ru Ru Ru", "substrate_atoms": 84, "positions_from_the_learned_potential_A": [[-4.91, 2.72, 6.77], [-1.8, 0.32, 6.94], [-3.28, 4.14, 7.86], [-0.7, 1.51, 7.82], [-4.49, 0.37, 8.57], [-2.02, 2.47, 8.91], [-4.66, 2.99, 9.38], [-2.07, 5.03, 9.64], [-3.46, 1.29, 10.46], [-0.89, 3.82, 10.47], [-4.86, 5.04, 11.28], [-2.24, 3.03, 11.69], [-4.97, 2.42, 11.9], [-2.38, 0.44, 12.31], [-3.75, 4.16, 13.11], [-1.2, 1.66, 13.11], [-0.02, 0.44, 13.9], [-2.53, 2.38, 14.38], [-0.17, 3.05, 14.46], [-2.68, 4.99, 14.94], [-4.06, 1.27, 15.74], [-1.5, 3.77, 15.74], [-0.32, 4.99, 16.53], [-2.83, 3.05, 17.01], [-0.47, 2.38, 17.09], [-2.98, 0.44, 17.57], [-4.36, 4.16, 18.37], [-1.8, 1.66, 18.37], [-0.62, 0.44, 19.16], [-3.12, 2.42, 19.61], [-0.75, 3.03, 19.79], [-3.26, 5.04, 20.25], [-4.64, 1.3, 20.99], [-2.09, 3.81, 21.0], [-0.92, 5.01, 21.8], [-3.42, 3.01, 22.19], [-1.02, 2.49, 22.56], [-3.72, 0.59, 23.08], [-4.87, 4.17, 23.58], [-2.4, 1.76, 23.75], [-1.21, 0.37, 24.27], [-3.13, 3.31, 24.76], [-10.01, 2.72, 6.77], [-6.91, 0.32, 6.94], [-8.39, 4.14, 7.86], [-5.81, 1.51, 7.82], [-9.6, 0.37, 8.57], [-7.12, 2.47, 8.91], [-9.77, 2.99, 9.38], [-7.18, 5.03, 9.64], [-8.57, 1.29, 10.46], [-6.0, 3.82, 10.47], [-9.97, 5.04, 11.28], [-7.35, 3.03, 11.69], [-10.08, 2.42, 11.9], [-7.49, 0.44, 12.31], [-8.86, 4.16, 13.11], [-6.31, 1.66, 13.11], [-5.13, 0.44, 13.9], [-7.64, 2.38, 14.38], [-5.28, 3.05, 14.46], [-7.79, 4.99, 14.94], [-9.16, 1.27, 15.74], [-6.61, 3.77, 15.74], [-5.43, 4.99, 16.53], [-7.94, 3.05, 17.01], [-5.58, 2.38, 17.09], [-8.09, 0.44, 17.57], [-9.46, 4.16, 18.37], [-6.91, 1.66, 18.37], [-5.73, 0.44, 19.16], [-8.24, 2.41, 19.62], [-5.86, 3.02, 19.78], [-8.38, 5.02, 20.22], [-9.78, 1.3, 21.01], [-7.22, 3.8, 20.98], [-6.01, 5.01, 21.74], [-8.49, 2.98, 22.2], [-6.08, 2.38, 22.54], [-8.81, 0.46, 22.89], [-9.95, 4.15, 23.62], [-7.41, 1.49, 23.62], [-6.66, 5.27, 24.22], [-8.38, 2.65, 24.8], [-5.23, 0.92, 36.43], [-7.49, 4.99, 36.14], [-9.15, 0.92, 34.54], [-6.39, 0.91, 34.2], [-7.93, 4.99, 32.5], [-5.16, 4.99, 32.16], [-6.74, 0.92, 30.54], [-9.08, 5.0, 30.17], [-5.49, 4.98, 28.47], [-7.83, 0.94, 28.16], [-9.49, 4.99, 26.63], [-6.72, 5.06, 26.24], [-0.12, 2.27, 36.43], [-2.38, 0.92, 36.14], [-4.04, 2.27, 34.54], [-1.28, 2.27, 34.2], [-2.82, 0.92, 32.5], [-0.05, 0.92, 32.16], [-1.63, 2.27, 30.52], [-3.97, 0.91, 30.17], [-0.4, 0.94, 28.49], [-2.74, 2.23, 28.13], [-4.43, 0.92, 26.55], [-1.59, 0.79, 26.2], [-5.23, 3.63, 36.43], [-7.49, 2.27, 36.14], [-9.15, 3.63, 34.54], [-6.39, 3.63, 34.2], [-7.93, 2.27, 32.5], [-5.16, 2.27, 32.16], [-6.73, 3.63, 30.52], [-9.08, 2.28, 30.2], [-5.51, 2.29, 28.47], [-7.86, 3.68, 28.16], [-9.54, 2.29, 26.55], [-6.72, 2.37, 26.17], [-0.12, 4.99, 36.43], [-2.38, 3.63, 36.14], [-4.04, 4.99, 34.54], [-1.28, 4.99, 34.2], [-2.82, 3.63, 32.5], [-0.05, 3.63, 32.16], [-1.64, 4.98, 30.54], [-3.97, 3.62, 30.18], [-0.42, 3.61, 28.5], [-2.75, 4.99, 28.15], [-4.39, 3.61, 26.53], [-1.58, 3.55, 26.2]], "relaxed_positions_A": [[-4.91, 2.72, 6.77], [-1.8, 0.32, 6.94], [-3.28, 4.14, 7.86], [-0.7, 1.51, 7.82], [-4.49, 0.37, 8.57], [-2.02, 2.47, 8.91], [-4.66, 2.99, 9.38], [-2.07, 5.03, 9.64], [-3.46, 1.29, 10.46], [-0.89, 3.82, 10.47], [-4.86, 5.04, 11.28], [-2.24, 3.03, 11.69], [-4.97, 2.42, 11.9], [-2.38, 0.44, 12.31], [-3.75, 4.16, 13.11], [-1.2, 1.66, 13.11], [-0.02, 0.44, 13.9], [-2.53, 2.38, 14.38], [-0.17, 3.05, 14.46], [-2.68, 4.99, 14.94], [-4.06, 1.27, 15.74], [-1.5, 3.77, 15.74], [-0.32, 4.99, 16.53], [-2.83, 3.05, 17.01], [-0.47, 2.38, 17.09], [-2.98, 0.44, 17.57], [-4.36, 4.16, 18.37], [-1.8, 1.66, 18.37], [-0.62, 0.44, 19.16], [-3.13, 2.41, 19.6], [-0.75, 3.03, 19.76], [-3.27, 5.02, 20.24], [-4.65, 1.29, 21.0], [-2.09, 3.79, 21.0], [-0.93, 5.02, 21.78], [-3.45, 3.01, 22.15], [-1.04, 2.48, 22.52], [-3.72, 0.57, 23.04], [-4.89, 4.16, 23.56], [-2.43, 1.75, 23.72], [-1.21, 0.4, 24.28], [-3.16, 3.29, 24.73], [-10.01, 2.72, 6.77], [-6.91, 0.32, 6.94], [-8.39, 4.14, 7.86], [-5.81, 1.51, 7.82], [-9.6, 0.37, 8.57], [-7.12, 2.47, 8.91], [-9.77, 2.99, 9.38], [-7.18, 5.03, 9.64], [-8.57, 1.29, 10.46], [-6.0, 3.82, 10.47], [-9.97, 5.04, 11.28], [-7.35, 3.03, 11.69], [-10.08, 2.42, 11.9], [-7.49, 0.44, 12.31], [-8.86, 4.16, 13.11], [-6.31, 1.66, 13.11], [-5.13, 0.44, 13.9], [-7.64, 2.38, 14.38], [-5.28, 3.05, 14.46], [-7.79, 4.99, 14.94], [-9.16, 1.27, 15.74], [-6.61, 3.77, 15.74], [-5.43, 4.99, 16.53], [-7.94, 3.05, 17.01], [-5.58, 2.38, 17.09], [-8.09, 0.44, 17.57], [-9.46, 4.16, 18.37], [-6.91, 1.66, 18.37], [-5.73, 0.44, 19.16], [-8.25, 2.41, 19.61], [-5.87, 3.02, 19.76], [-8.39, 5.02, 20.21], [-9.78, 1.3, 21.02], [-7.23, 3.79, 20.98], [-6.02, 5.0, 21.73], [-8.52, 3.0, 22.18], [-6.11, 2.38, 22.51], [-8.82, 0.47, 22.9], [-9.96, 4.17, 23.62], [-7.43, 1.51, 23.64], [-6.61, 5.31, 24.23], [-8.44, 2.71, 24.76], [-5.29, 0.95, 36.44], [-7.56, 5.02, 36.15], [-9.21, 0.95, 34.55], [-6.45, 0.95, 34.22], [-8.0, 5.02, 32.51], [-5.23, 5.02, 32.18], [-6.8, 0.95, 30.53], [-9.11, 5.02, 30.18], [-5.53, 5.03, 28.46], [-7.87, 0.97, 28.16], [-9.52, 5.01, 26.63], [-6.77, 5.09, 26.23], [-0.19, 2.3, 36.44], [-2.45, 0.95, 36.15], [-4.1, 2.3, 34.55], [-1.34, 2.3, 34.22], [-2.89, 0.95, 32.51], [-0.12, 0.95, 32.18], [-1.68, 2.3, 30.53], [-4.01, 0.95, 30.18], [-0.45, 0.95, 28.5], [-2.77, 2.28, 28.14], [-4.43, 0.94, 26.54], [-1.62, 0.83, 26.21], [-5.29, 3.66, 36.44], [-7.56, 2.3, 36.15], [-9.21, 3.66, 34.55], [-6.45, 3.66, 34.22], [-8.0, 2.31, 32.51], [-5.23, 2.3, 32.18], [-6.78, 3.66, 30.53], [-9.13, 2.31, 30.2], [-5.55, 2.3, 28.48], [-7.88, 3.7, 28.15], [-9.55, 2.31, 26.54], [-6.75, 2.38, 26.17], [-0.19, 5.02, 36.44], [-2.45, 3.66, 36.15], [-4.1, 5.02, 34.55], [-1.34, 5.02, 34.22], [-2.89, 3.66, 32.51], [-0.12, 3.66, 32.18], [-1.71, 5.02, 30.54], [-4.03, 3.65, 30.18], [-0.47, 3.66, 28.5], [-2.78, 5.02, 28.14], [-4.42, 3.65, 26.53], [-1.62, 3.59, 26.2]], "largest_force_eV_per_A": 0.044}, "notes_on_the_results": {"warnings": ["YTaO₄'s bare levels, and so the dipole, are those of its partly filled plane, and may be far from a real surface's. So may the line-up, where the crystals hardly bond."]}, "run_times": ["structure search with the learned potential PET-MAD and D3 (132 atoms): 249 s on 16 vCPUs (AMD EPYC).", "r²SCAN+rVV10 potentials and edges of a bulk crystal in our DFT code (12 atoms): 4 s on 16 vCPUs (AMD EPYC).", "HSE06 band edges of a bulk crystal in our DFT code (12 atoms): 12 s on 16 vCPUs (AMD EPYC).", "r²SCAN+rVV10 relaxation of a slab in our DFT code, 3 runs (48 to 132 atoms): 43 to 379 s each on 16 vCPUs (AMD EPYC, Intel Xeon).", "r²SCAN+rVV10 single point of a slab in our DFT code, 3 runs (48 to 132 atoms): 20 to 466 s each on 16 vCPUs (AMD EPYC, Intel Xeon)."]}